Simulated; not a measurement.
{"series": "Wet etching by HF with H₃O⁺, with 3 further water molecules: M(OH)F(H₂O)–OM(OH)₂(H₂O)", "what_changes": "the element M", "about": "These values are gathered from the members' own records, and the series may have further members that aren't given here. A pair of members is compared in the methods that have both. The methods disagree on it if two put it in opposite orders, each by more than any stated margin, and it's otherwise too close to tell if one is within that margin. Signs are counted likewise. A percentage is null where the mean size is within the margin. Agreement between methods doesn't show that they're right.", "quantities": [{"quantity": "the free-energy barrier at 25 °C, in kJ/mol, as the largest rise from the separate reactants, their complex or an intermediate", "methods_and_checks": ["Each cluster is a free molecule, whose name gives the bond that breaks after a dash, or as atoms 1 and 2 of its SMILES, and one step's rate isn't a film's etch rate. The functionals' values are def2-TZVPD single points by PySCF 2.15.1, in SMD water unless another continuum is named, on B3LYP-D4's structures, which a learned potential proposed, and with B3LYP-D4's vibrations. Any CCSD(T) is Psi4 1.11's DLPNO, with MP2's correction to the basis limit and ωB97M-V's solvation. The separate reactants are the cluster alone, and the etchant with its waters, each at 1 mol/L but for water, which is pure. Every method's barrier is along the path whose top is the lowest found by ωB97M-V, though it may start from a minimum beside that path, and every method's highest free energy is on that same path, which needn't be the lowest by the other methods. These calculations missed their check against measurements. ωB97M-V's barriers are 13 kJ/mol (17%) off on average for molecules in water, and order 49 of 53 clearly different pairs rightly, but its differences are about as far off as the measured ones are large. Against films' etch rates it's 27 kJ/mol (30%) off for Si, Ge and their compounds, and 44 (54%) too low for metals' oxides. It orders only 24 of 35 clear pairs of films rightly, and wrongly makes nitride faster than silica in dilute HF, and Ge slower than Si in H₂O₂.", "A metal starts with at most four neighbours here, fewer than it has in many solids, and so may react far more easily than its film. Its levels include its uptake of water, which is taken to be fast, so they aren't like for like with a nonmetal's. It can take up only the case's own few waters, which it shares with any second metal, so it may still have too few.", "The etchant's parts start together, and the cost of bringing them together from a dilute bath is left out."], "members": [{"member": "Al(OH)F(H₂O)–OAl(OH)₂(H₂O)", "note": "Binding first. Its zero leaves out the coming together of HF and H₃O⁺ from a dilute bath, whose free energy is +21 kJ/mol by ωB97M-V at 1 mol/L, from three waters round each. The cluster's form has OH(Al) and OH(Al)(Al) in place of the named form's O(Al)(Al) and OH₂(Al), since none was found that is clearly lower by ωB97M-V.", "ωB97M-V": 37.3, "PBE0-D3(BJ)": 29.7, "r²SCAN-D4": 36.1, "LC-ωPBE-D3(BJ)": 35.5, "ωB97M-V in C-PCM": 37.1}, {"member": "Ga(OH)F(H₂O)–OGa(OH)₂(H₂O)", "note": "Binding first. Its zero leaves out the coming together of HF and H₃O⁺ from a dilute bath, whose free energy is +21 kJ/mol by ωB97M-V at 1 mol/L, from three waters round each. The cluster's form has OH(Ga) and OH(Ga)(Ga) in place of the named form's O(Ga)(Ga) and OH₂(Ga), since none was found that is clearly lower by ωB97M-V.", "ωB97M-V": 37.3, "PBE0-D3(BJ)": 31.6, "r²SCAN-D4": 30.8, "LC-ωPBE-D3(BJ)": 32.4, "ωB97M-V in C-PCM": 51.0}, {"member": "In(OH)F(H₂O)–OIn(OH)₂(H₂O)", "note": "Binding first. Its zero leaves out the coming together of HF and H₃O⁺ from a dilute bath, whose free energy is +21 kJ/mol by ωB97M-V at 1 mol/L, from three waters round each. The cluster's form has OH(In) and OH(In)(In) in place of the named form's O(In)(In) and OH₂(In), since none was found that is clearly lower by ωB97M-V. Its record lists a doubt.", "ωB97M-V": 50.6, "PBE0-D3(BJ)": 53.9, "r²SCAN-D4": 49.8, "LC-ωPBE-D3(BJ)": 52.5, "ωB97M-V in C-PCM": 48.5}, {"member": "Sc(OH)F(H₂O)–OSc(OH)₂(H₂O)", "note": "Binding first. Its zero leaves out the coming together of HF and H₃O⁺ from a dilute bath, whose free energy is +21 kJ/mol by ωB97M-V at 1 mol/L, from three waters round each. The cluster's form has OH(Sc) and OH(Sc)(Sc) in place of the named form's O(Sc)(Sc) and OH₂(Sc), since none was found that is clearly lower by ωB97M-V. Its record lists a doubt.", "ωB97M-V": 43.9, "PBE0-D3(BJ)": 45.2, "r²SCAN-D4": 40.5, "LC-ωPBE-D3(BJ)": 44.0, "ωB97M-V in C-PCM": 38.3}, {"member": "Y(OH)F(H₂O)–OY(OH)₂(H₂O)", "note": "Binding first. Its zero leaves out the coming together of HF and H₃O⁺ from a dilute bath, whose free energy is +21 kJ/mol by ωB97M-V at 1 mol/L, from three waters round each. The cluster's form has OH(Y) and OH(Y)(Y) in place of the named form's O(Y)(Y) and OH₂(Y), since none was found that is clearly lower by ωB97M-V.", "ωB97M-V": 46.3, "PBE0-D3(BJ)": 35.2, "r²SCAN-D4": 37.7, "LC-ωPBE-D3(BJ)": 41.2, "ωB97M-V in C-PCM": 62.0}], "agreement": {"margin": 4.0, "all methods": {"on_each_member's_sign": {"agree": 5, "disagree": 0}, "on_each_pair's_order": {"agree": 2, "disagree": 4, "too_close_to_tell": 4}}, "PBE0-D3(BJ) against ωB97M-V": {"on_each_member's_sign": {"agree": 5, "disagree": 0}, "on_each_pair's_order": {"agree": 7, "disagree": 0, "too_close_to_tell": 3}, "mean_difference": -3.96, "mean_absolute_difference_as_percent_of_the_mean_size": 13.5, "mean_absolute_difference_in_changes_between_members_as_percent_of_their_mean_size": 105.9}, "r²SCAN-D4 against ωB97M-V": {"on_each_member's_sign": {"agree": 5, "disagree": 0}, "on_each_pair's_order": {"agree": 7, "disagree": 0, "too_close_to_tell": 3}, "mean_difference": -4.1, "mean_absolute_difference_as_percent_of_the_mean_size": 9.5, "mean_absolute_difference_in_changes_between_members_as_percent_of_their_mean_size": 58.7}, "LC-ωPBE-D3(BJ) against ωB97M-V": {"on_each_member's_sign": {"agree": 5, "disagree": 0}, "on_each_pair's_order": {"agree": 8, "disagree": 0, "too_close_to_tell": 2}, "mean_difference": -1.96, "mean_absolute_difference_as_percent_of_the_mean_size": 6.4, "mean_absolute_difference_in_changes_between_members_as_percent_of_their_mean_size": 53.4}, "ωB97M-V in C-PCM against ωB97M-V": {"on_each_member's_sign": {"agree": 5, "disagree": 0}, "on_each_pair's_order": {"agree": 4, "disagree": 2, "too_close_to_tell": 4}, "mean_difference": 4.3, "mean_absolute_difference_as_percent_of_the_mean_size": 17.3, "mean_absolute_difference_in_changes_between_members_as_percent_of_their_mean_size": 164.0}}}, {"quantity": "the path's highest free energy above the separate reactants at 25 °C, in kJ/mol", "methods_and_checks": ["Each cluster is a free molecule, whose name gives the bond that breaks after a dash, or as atoms 1 and 2 of its SMILES, and one step's rate isn't a film's etch rate. The functionals' values are def2-TZVPD single points by PySCF 2.15.1, in SMD water unless another continuum is named, on B3LYP-D4's structures, which a learned potential proposed, and with B3LYP-D4's vibrations. Any CCSD(T) is Psi4 1.11's DLPNO, with MP2's correction to the basis limit and ωB97M-V's solvation. The separate reactants are the cluster alone, and the etchant with its waters, each at 1 mol/L but for water, which is pure. Every method's barrier is along the path whose top is the lowest found by ωB97M-V, though it may start from a minimum beside that path, and every method's highest free energy is on that same path, which needn't be the lowest by the other methods. These calculations missed their check against measurements. ωB97M-V's barriers are 13 kJ/mol (17%) off on average for molecules in water, and order 49 of 53 clearly different pairs rightly, but its differences are about as far off as the measured ones are large. Against films' etch rates it's 27 kJ/mol (30%) off for Si, Ge and their compounds, and 44 (54%) too low for metals' oxides. It orders only 24 of 35 clear pairs of films rightly, and wrongly makes nitride faster than silica in dilute HF, and Ge slower than Si in H₂O₂.", "A metal starts with at most four neighbours here, fewer than it has in many solids, and so may react far more easily than its film. Its levels include its uptake of water, which is taken to be fast, so they aren't like for like with a nonmetal's. It can take up only the case's own few waters, which it shares with any second metal, so it may still have too few.", "The etchant's parts start together, and the cost of bringing them together from a dilute bath is left out."], "members": [{"member": "Al(OH)F(H₂O)–OAl(OH)₂(H₂O)", "ωB97M-V": -61.1, "PBE0-D3(BJ)": -43.6, "r²SCAN-D4": -58.0, "LC-ωPBE-D3(BJ)": -53.8, "ωB97M-V in C-PCM": -68.4}, {"member": "Ga(OH)F(H₂O)–OGa(OH)₂(H₂O)", "ωB97M-V": -43.1, "PBE0-D3(BJ)": -24.3, "r²SCAN-D4": -48.2, "LC-ωPBE-D3(BJ)": -28.0, "ωB97M-V in C-PCM": -41.6}, {"member": "In(OH)F(H₂O)–OIn(OH)₂(H₂O)", "ωB97M-V": -107.3, "PBE0-D3(BJ)": -72.4, "r²SCAN-D4": -104.2, "LC-ωPBE-D3(BJ)": -90.2, "ωB97M-V in C-PCM": -138.9}, {"member": "Sc(OH)F(H₂O)–OSc(OH)₂(H₂O)", "ωB97M-V": -149.5, "PBE0-D3(BJ)": -122.2, "r²SCAN-D4": -137.1, "LC-ωPBE-D3(BJ)": -136.2, "ωB97M-V in C-PCM": -178.1}, {"member": "Y(OH)F(H₂O)–OY(OH)₂(H₂O)", "ωB97M-V": -176.8, "PBE0-D3(BJ)": -151.9, "r²SCAN-D4": -164.9, "LC-ωPBE-D3(BJ)": -166.8, "ωB97M-V in C-PCM": -228.4}], "agreement": {"margin": 4.0, "all methods": {"on_each_member's_sign": {"agree": 5, "disagree": 0}, "on_each_pair's_order": {"agree": 10, "disagree": 0}}, "PBE0-D3(BJ) against ωB97M-V": {"on_each_member's_sign": {"agree": 5, "disagree": 0}, "on_each_pair's_order": {"agree": 10, "disagree": 0}, "mean_difference": 24.7, "mean_absolute_difference_as_percent_of_the_mean_size": 22.9, "mean_absolute_difference_in_changes_between_members_as_percent_of_their_mean_size": 12.2}, "r²SCAN-D4 against ωB97M-V": {"on_each_member's_sign": {"agree": 5, "disagree": 0}, "on_each_pair's_order": {"agree": 10, "disagree": 0}, "mean_difference": 5.08, "mean_absolute_difference_as_percent_of_the_mean_size": 6.6, "mean_absolute_difference_in_changes_between_members_as_percent_of_their_mean_size": 12.3}, "LC-ωPBE-D3(BJ) against ωB97M-V": {"on_each_member's_sign": {"agree": 5, "disagree": 0}, "on_each_pair's_order": {"agree": 10, "disagree": 0}, "mean_difference": 12.6, "mean_absolute_difference_as_percent_of_the_mean_size": 11.7, "mean_absolute_difference_in_changes_between_members_as_percent_of_their_mean_size": 6.9}, "ωB97M-V in C-PCM against ωB97M-V": {"on_each_member's_sign": {"agree": 5, "disagree": 0}, "on_each_pair's_order": {"agree": 10, "disagree": 0}, "mean_difference": -23.5, "mean_absolute_difference_as_percent_of_the_mean_size": 22.4, "mean_absolute_difference_in_changes_between_members_as_percent_of_their_mean_size": 36.7}}}]}